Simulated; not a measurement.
{"material": "amorphous Ge₃₈As₁₀Si₁₀Se₄₂", "family": "chalcogenide glasses", "design": {"Ge": 38, "As": 10, "Sb": 0, "Si": 10, "Ga": 0, "chalcogens": {"Se": 100}}, "nominal_atomic_percent": {"Ge": 38, "As": 10, "Si": 10, "Se": 42.0}, "method": "One small cell of this glass, which a learned potential quenched from the melt. r²SCAN-D3 in the DFT code relaxed the atoms without spin, in a cell whose volume the potential had set, and HSE06 was run on the result. A gap lies between a cell's highest filled and lowest empty levels at Γ. The gap without tail states leaves about four orbitals per hundred atoms out of each band. The formation energy is from the elements' crystals, with no correction. The quench is many orders of magnitude faster than any real melt's, and the glass has no hydrogen or pores, so a deposited film may be denser or lighter. This composition may crystallise or unmix when it is really melted. In tests r²SCAN-D3 lowered the potential's resting cells by 20 to 75 meV/atom, so the potential's structures are approximate.", "check_against_measurements": "None of these values has been checked against measurements.", "atoms_in_the_cell": {"As": 8, "Ge": 30, "Se": 34, "Si": 8}, "shows_crystalline_order": false, "formation_energy_ev_per_atom": -0.128, "r2scan_gap_ev": 0.421, "r2scan_gap_without_tail_states_ev": 1.46, "hse06_gap_ev": 0.634, "hse06_gap_without_tail_states_ev": 1.827, "relaxation": {"converged": true, "steps": 15, "energy_change_ev": -2.169, "largest_force_left_ev_per_angstrom": 0.044}, "structure_from_the_learned_potential": {"cubic_cell_side_angstrom": 12.934, "positions_angstrom": {"As": [[10.678, 5.294, 8.515], [0.235, 2.024, 6.154], [8.618, 11.152, 9.687], [7.41, 12.151, 7.798], [7.464, 8.973, 0.226], [8.794, 12.508, 1.189], [6.44, 1.052, 3.436], [0.41, 4.486, 6.227]], "Ge": [[8.777, 0.09, 3.658], [6.879, 9.829, 10.869], [3.147, 6.949, 7.277], [2.504, 6.225, 3.238], [9.591, 10.335, 0.06], [9.818, 6.289, 6.408], [11.396, 4.653, 1.024], [9.474, 0.042, 6.531], [3.7, 2.961, 5.796], [7.289, 5.203, 12.367], [9.663, 7.084, 9.811], [5.656, 0.444, 11.795], [6.925, 1.156, 0.907], [9.904, 9.282, 8.733], [12.721, 8.045, 1.502], [2.658, 5.212, 5.543], [3.396, 1.49, 11.281], [4.942, 5.531, 0.229], [5.244, 8.713, 1.766], [5.615, 7.852, 7.108], [7.288, 6.016, 6.573], [8.146, 2.865, 12.49], [12.614, 9.045, 6.564], [6.661, 10.189, 6.378], [9.518, 2.597, 3.716], [2.793, 9.819, 4.514], [6.264, 2.482, 5.664], [7.412, 6.082, 10.065], [11.655, 5.607, 4.711], [7.993, 4.346, 2.586]], "Se": [[1.6, 12.597, 8.753], [12.331, 0.244, 2.498], [1.637, 6.561, 9.221], [10.721, 2.511, 12.463], [4.361, 7.848, 4.052], [5.86, 7.931, 9.643], [4.075, 4.15, 2.102], [3.494, 2.792, 8.186], [12.25, 9.903, 9.097], [2.125, 1.476, 4.783], [4.97, 11.215, 10.984], [2.285, 9.201, 6.912], [0.233, 3.08, 9.81], [3.754, 7.62, 0.2], [7.615, 10.398, 4.05], [9.16, 2.535, 6.117], [1.408, 9.968, 1.364], [10.907, 0.484, 8.528], [11.914, 11.942, 12.211], [6.457, 4.762, 4.619], [7.355, 1.626, 10.54], [3.777, 4.061, 11.448], [0.857, 5.147, 0.375], [2.059, 1.447, 0.395], [4.571, 11.473, 5.596], [10.604, 7.115, 12.036], [10.818, 9.745, 2.213], [12.501, 11.39, 5.746], [9.132, 6.544, 2.57], [11.802, 3.464, 3.276], [4.541, 11.108, 1.849], [9.668, 8.763, 6.398], [6.928, 4.479, 8.38], [0.172, 7.527, 3.988]], "Si": [[12.482, 11.928, 7.946], [12.463, 11.162, 1.404], [5.775, 11.72, 3.647], [2.538, 3.638, 0.427], [8.663, 6.927, 0.339], [1.403, 1.887, 8.251], [0.128, 5.011, 8.531], [10.889, 0.541, 0.699]]}}, "structure_relaxed_by_dft": {"cubic_cell_side_angstrom": 12.934, "positions_angstrom": {"As": [[10.479, 5.086, 8.718], [0.05, 2.047, 6.066], [8.731, 11.103, 9.635], [7.318, 12.092, 7.914], [7.576, 9.1, 0.15], [8.855, 12.539, 0.989], [6.534, 0.941, 3.39], [0.225, 4.515, 6.26]], "Ge": [[8.976, 0.078, 3.551], [6.924, 9.779, 10.764], [3.067, 6.712, 7.362], [2.642, 6.402, 3.25], [9.739, 10.358, 12.634], [9.735, 6.027, 6.547], [11.438, 4.875, 1.39], [9.259, 12.925, 6.45], [3.559, 2.957, 5.624], [7.273, 5.206, 12.488], [9.598, 6.971, 9.922], [5.603, 0.581, 11.646], [6.813, 0.956, 0.906], [9.91, 9.132, 8.774], [0.378, 8.496, 1.234], [2.442, 5.182, 5.477], [3.322, 1.662, 11.11], [4.955, 5.406, 0.256], [5.889, 8.606, 2.129], [5.49, 7.794, 6.92], [7.222, 5.874, 6.709], [7.934, 2.828, 12.613], [12.808, 8.618, 6.552], [6.605, 10.192, 6.439], [9.301, 2.636, 3.782], [2.754, 9.757, 4.573], [6.075, 2.299, 5.585], [7.246, 6.132, 10.159], [11.584, 5.823, 4.707], [7.759, 4.455, 2.696]], "Se": [[1.502, 12.481, 8.63], [12.191, 0.559, 2.282], [1.439, 6.508, 9.265], [10.42, 2.972, 12.66], [4.548, 7.924, 4.429], [5.662, 7.934, 9.755], [4.348, 3.839, 1.989], [3.402, 2.581, 8.039], [12.283, 9.653, 9.076], [1.906, 1.563, 4.643], [5.06, 11.269, 11.012], [2.346, 9.053, 6.998], [0.132, 2.922, 9.749], [4.176, 7.612, 0.449], [7.771, 10.408, 4.215], [9.124, 2.503, 6.179], [1.653, 10.672, 0.958], [10.851, 0.221, 8.339], [11.983, 12.518, 11.887], [6.312, 4.737, 4.742], [7.59, 1.525, 10.604], [3.551, 4.26, 11.495], [0.948, 5.049, 0.9], [2.21, 1.306, 0.4], [4.72, 11.667, 5.718], [10.609, 7.008, 12.115], [11.17, 9.949, 1.801], [12.445, 10.957, 5.695], [8.949, 6.67, 2.665], [11.543, 3.558, 3.503], [4.924, 10.916, 1.867], [9.583, 8.526, 6.524], [6.68, 4.468, 8.582], [0.767, 8.076, 3.711]], "Si": [[12.44, 11.645, 7.837], [12.6, 11.618, 1.002], [5.883, 11.645, 3.756], [2.559, 3.491, 0.581], [8.633, 6.992, 0.393], [1.287, 1.781, 8.102], [12.903, 4.931, 8.594], [10.801, 0.811, 0.468]]}}, "run_times": ["a learned potential's quench at 0.5 K/ps in LAMMPS, 4 melts to a run, 4 runs (400 atoms): 5,309 to 6,534 s each on 4 vCPUs (AMD EPYC, Intel Xeon).", "a learned potential's quench of 6 small cells in LAMMPS (79 atoms): 223 s on 4 vCPUs (AMD EPYC).", "r²SCAN-D3 relaxation, 6 runs (79 to 81 atoms): 103 to 330 s each on 16 vCPUs (AMD EPYC, Intel Xeon).", "r²SCAN-D3 single point, 6 runs (79 to 81 atoms): 8 to 19 s each on 16 vCPUs (AMD EPYC).", "HSE06 single point, 6 runs (79 to 81 atoms): 22 to 61 s each on 16 vCPUs (AMD EPYC, Intel Xeon)."]}